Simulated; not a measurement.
{"formula": "FrAuH2", "space_group": "R-3m", "property": "orbital make-up of the electronic states", "method": {"name": "r²SCAN+rVV10, with Löwdin's projections of the states", "program": "our DFT code", "known_error": "In our tests on 61 crystals, our DFT code and VASP agreed within 0.05 eV on a centre and 1 point on a share nine times in ten, but another choice of orbitals often changes a share by 10 to 60% of itself, and typically moves a centre by 0.1 eV, or by 0.3 for an early metal's d and 0.7 for a metal's p."}, "notes": ["Our DFT code projects the states on free atoms' orbitals, made orthogonal by Löwdin's method, and our own script averages over energy, so counts and shares are approximate.", "A shell's centre is the mean energy of the middle 80% of its filled states, over all its element's atoms, and its marks are the means around their 10% and 90% points. Its count includes its share of the bonds, so a formally empty shell has one too.", "Energies are from the valence-band top, and states are counted down to −12 eV. A shell may have gaps between its marks, so its centre is a mean and needn't be a level. Weight in a distant band can pull a mark far out, and the centre too.", "The shares of the highest filled and the lowest empty state are means over any states that are degenerate with them. Those within 0.3 eV can differ, since a flatter band nearby can outweigh that state.", "These states are calculated without spin–orbit coupling, which would split Au 5d.", "The remaining notes are on the crystal's structure and ground state.", "Nearly all the compounds of Fr from which the hull is built are copies of like elements' compounds, so a missing competing phase is likelier than usual.", "The gap in r²SCAN+rVV10 is typically 20 to 30% too narrow, by our tests.", "With spin–orbit coupling a gap in r²SCAN+rVV10 is usually too narrow, so it needn't be nearer the real one than the gap without."], "caution": "Some of these results are doubtful; see the notes after them.", "values": {"filled_shells": {"Au 5d": {"electrons_per_atom": 9.7, "centre_eV": -1.74, "lower_mark_eV": -3.6, "upper_mark_eV": -1.2}, "H 1s": {"electrons_per_atom": 1.4, "centre_eV": -1.77, "lower_mark_eV": -5.5, "upper_mark_eV": -0.3}}, "shares_within_0.3_eV_of_the_valence_band_top_percent": {"H 1s": 66, "Au 5d": 13, "the rest": 21}, "shares_within_0.3_eV_of_the_conduction_band_bottom_percent": {"H 1s": 3, "Au 5d": 1, "the rest": 96}, "shares_of_the_highest_filled_state_percent": {"H 1s": 55, "Au 5d": 18, "the rest": 27}, "shares_of_the_lowest_empty_state_percent": {"H 1s": 1, "Au 5d": 1, "the rest": 98}}, "structure": {"cell": {"a": 5.83, "c": 9.422}, "sites": [["Fr", "3a", 0, 0, 0], ["Au", "3b", 0, 0, 0.5], ["H", "6c", 0, 0, 0.326]], "relaxed_in": "r²SCAN+rVV10", "starting_structure": "a guess, made by putting other elements into another crystal's structure, with its cell estimated from like compounds, by learned potentials and a fit to DFT's volumes"}, "ground_state": {"method": "r²SCAN+rVV10", "program": "our DFT code", "energy_above_hull_meV_per_atom": 0, "magnetic_order": "none"}, "notes_on_the_results": {"notes": ["The rest of the states lies in shells that aren't named, such as most elements' outer s, or in no orbital, as between the atoms. At the conduction-band bottom it is so large that the named shells are a poor description. Most metals' empty p shells aren't projected on, so their neighbours' counts and shares take in part of that weight.", "The remaining notes are on the crystal's structure and ground state.", "The crystal's relaxation moved far from the starting structure."]}, "run_times": {"this_property": ["Our DFT code, r²SCAN+rVV10 single point with density of states (4 atoms, 6×6×6 k-mesh, 13×13×13 k-mesh for the density of states): 10 s on 4 vCPUs (AMD EPYC)."]}}